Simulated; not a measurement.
{"property": "how strain changes a point defect's energies", "host": "In0.5Ga0.5As ordered in (001) planes", "formula": "InGaAs2", "defect": "Co on a site of Ga", "symbol": "Co_Ga", "method": "Plane-wave PAW DFT, in a supercell of 256 sites with one k-point away from Γ, Gaussian smearing of 0.01 eV and no symmetry, at 0 K and without vibrations, dispersion or spin–orbit coupling. Each charge starts from its own lowest site, structure and spin, which a search of many sites, rebonded shapes and random moves had found in r²SCAN and HSE06, without strain. HSE06 relaxed the atoms to 0.005 eV/Å without strain, and to 0.01 at each strain of the series. DD-r²SCAN and r²SCAN each moved the atoms again, without strain. Each method has its own lattice and elastic constants, and its cutoff's middle is 390 eV in HSE06, 570 eV in DD-r²SCAN and 570 eV in r²SCAN. DD-r²SCAN is a dielectric-dependent global hybrid on r²SCAN, whose 8.0% of exact exchange is the inverse of r²SCAN's optical permittivity. Each relaxed cell was searched for lower electronic states, with an open shell's net spin held. A strained one starts from the unstrained structure and magnetic order, so another form may come lower under strain. Dipoles come from the stress less the perfect supercell's, averaged over the defect's own symmetry. Charged formation energies have Kumagai and Oba's correction, with r²SCAN's static permittivity and its slope in the strain. Their dipoles take the band edge's own slope, in place of the program's estimated offset.", "known_error": "Against measurements, and as a share of their mean size, HSE06 missed the volumes of 12 dopants in Si, Ge, GaAs and diamond by 20% on average, the pressure shifts of 16 levels in Si, Ge, GaAs and InP by 19%, and the traceless dipoles of 6 defects in Si and diamond by 26%, with every clear sign right. Most of those levels' shifts are largely the band's own. No other host was checked, and so no oxide or nitride.", "definitions": "Strain and stress are positive in tension. The conventional cell's a lies along x and its b in the plane of x and y, and tensors are listed as xx, yy, zz, yz, xz and xy. The elastic dipole is minus the formation energy's slope in the strain, with the atoms' chemical potentials fixed. The relaxation volume is that energy's slope in the pressure, where 1 Å³ is 6.24 meV/GPa. It's the crystal's change of volume at a fixed number of sites. An atom's listed neighbours are only its nearest, and may leave out bonds that are over about a tenth longer. This ordered cell's [1 0 0] is zinc blende's [1 1 0]. A charged defect's values depend on where its electrons go, and have the Fermi level tied to the valence band's top unless they name the conduction band. Where a strain splits either edge, dipoles and slopes take its mean, while the series takes the highest valence state and the lowest conduction one. Under biaxial strain the crystal is a film on the named plane with a free face, and under uniaxial stress a bar along the named direction with free sides, both by linear elasticity. The values hold only for the printed form and its copies under the host's symmetry. Any form on an unlike site or along an unlike bond wasn't strained, though it can lie close in energy and have slopes of the other sign.", "notes": [], "host_crystal": {"space_group": "P-4m2", "a_b_c_Å": {"HSE06": [4.16, 4.16, 5.926], "DD-r²SCAN": [4.145, 4.145, 5.91], "r²SCAN": [4.153, 4.153, 5.922]}, "volume_per_atom_Å3": {"HSE06": 25.64, "DD-r²SCAN": 25.38, "r²SCAN": 25.54}, "bulk_modulus_GPa": {"HSE06": 64, "DD-r²SCAN": 66, "r²SCAN": 64}, "elastic_constants_in_HSE06_GPa": {"C11": 119, "C12": 24, "C13": 47, "C33": 100, "C44": 47, "C66": 25}, "band_gap_eV": {"HSE06": 0.61, "DD-r²SCAN": 0.67, "r²SCAN": 0.3}, "gap_under_pressure_meV_per_GPa": {"HSE06": 103.9, "DD-r²SCAN": 99.6, "r²SCAN": 96.0}, "dipole_to_add_per_unit_charge_for_the_conduction_band_in_HSE06_eV": [5.9, 5.9, 8.3, 0.0, 0.0, 0.0]}, "states": [{"charge": -1, "net_spin_μB": 3, "structure_in_HSE06": {"point_group_within_0.04_Å": "-42m", "in_words": "One Co has 4 As at 2.46 Å, and lies on a site of Ga, which in the perfect crystal has 4 neighbours at a mean 2.49 Å. The largest moments, in μB, are 2.55 on Co.", "nearest_atoms_Å": ["Co 0.00 0.00 0.00", "As 2.07 0.00 -1.34", "As 0.00 -2.07 1.33", "As -2.07 0.00 -1.33", "As 0.00 2.07 1.33"]}, "Bader_charges_and_volumes_in_HSE06": "Co +0.69 e and 15.9 Å³; the perfect host's As -0.83 e and 31.3 Å³; the perfect host's Ga +0.83 e and 17.1 Å³; the perfect host's In +0.84 e and 22.9 Å³", "elastic_dipole_eV": {"HSE06": [-1.6, -1.6, 0.2, 0.0, 0.0, 0.0], "DD-r²SCAN": [-2.2, -2.2, -0.3, 0.0, 0.0, 0.0], "r²SCAN": [-2.8, -2.8, -0.9, 0.0, 0.0, 0.0]}, "relaxation_volume_Å3": {"HSE06": -2.6, "DD-r²SCAN": -3.8, "r²SCAN": -5.6}, "relaxation_volume_with_the_Fermi_level_at_the_conduction_band_Å3": {"HSE06": -19.2, "DD-r²SCAN": -19.7, "r²SCAN": -20.9}, "slopes_of_the_formation_energy": {"meV_per_%_of_biaxial_strain": {"(0 0 1)": {"HSE06": 34, "DD-r²SCAN": 41, "r²SCAN": 49}}, "meV_per_%_of_strain_under_uniaxial_stress": {"[1 0 0]": {"HSE06": 17, "DD-r²SCAN": 20, "r²SCAN": 24}}}}], "agreement_of_the_methods": "Each of the defect's volumes and slopes has 3 methods. Of the 4 that aren't close to zero, they agree on every sign, and their range is a median 30% of the largest size.", "series_in_HSE06": {"hydrostatic_pressure": {"volume_change_%": [-1.5, 0.0, 1.5], "pressure_GPa": [1.0, 0.0, -0.92], "band_gap_eV": [0.708, 0.608, 0.509], "charge_-1": {"change_in_formation_energy_meV": [-16, 0, 15], "mean_distance_from_Co_to_its_4_nearest_As_Å": [2.446, 2.462, 2.478]}}, "biaxial_strain_on_(0 0 1)": {"strain_%": [-2.0, -1.0, 0.0, 1.0, 2.0], "stress_GPa": [-2.12, -1.02, 0.0, 0.96, 1.85], "volume_change_per_unit_strain": 1.05, "band_gap_eV": [0.675, 0.645, 0.608, 0.566, 0.484], "rise_of_the_valence_top_beyond_its_mean_slope_meV": [7, 2, 0, 1, 41], "what_spin–orbit_coupling_would_add_to_that_rise_meV": [1, 0, 0, 0, -10], "charge_-1": {"change_in_formation_energy_meV": [-81, -37, 0, 32, 23], "mean_distance_from_Co_to_its_4_nearest_As_Å": [2.437, 2.449, 2.462, 2.475, 2.488]}}, "uniaxial_stress_along_[1 0 0]": {"strain_%": [-1.0, 0.0, 1.0], "stress_GPa": [-0.99, 0.0, 0.95], "volume_change_per_unit_strain": 0.52, "band_gap_eV": [0.587, 0.608, 0.552], "rise_of_the_valence_top_beyond_its_mean_slope_meV": [39, 0, 36], "what_spin–orbit_coupling_would_add_to_that_rise_meV": [-29, 0, -25], "charge_-1": {"change_in_formation_energy_meV": [-56, 0, -20], "mean_distance_from_Co_to_its_4_nearest_As_Å": [2.456, 2.462, 2.468]}}}, "run_times": ["HSE06 relaxation and search for lower states of the perfect supercell, in the DFT code (256 atoms): 104 s on one H200.", "HSE06 relaxation and search for lower states, in the DFT code (256 atoms): 119 s on one H200.", "HSE06 relaxations and searches for lower states under strain of the perfect supercell, in the DFT code, 3 runs (256 atoms): 194 to 353 s each on one H200.", "HSE06 relaxations and searches for lower states under strain, in the DFT code (256 atoms): 846 s on one H200.", "DD-r²SCAN relaxation and search for lower states of the perfect supercell, in the DFT code (256 atoms): 181 s on one H200.", "DD-r²SCAN relaxation and search for lower states, in the DFT code (256 atoms): 217 s on one H200.", "r²SCAN relaxation and search for lower states of the perfect supercell, in the DFT code (256 atoms): 407 s on 32 vCPUs (AMD EPYC).", "r²SCAN relaxation and search for lower states, in the DFT code (256 atoms): 934 s on 32 vCPUs (Intel Xeon)."]}